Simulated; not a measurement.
{"material": "Fm-3m YH₂(111) on Fm-3m Rb₂O(111)", "family": "metals on semiconductors and insulators", "design": {"substrate": "Rb2O", "film": "YH2", "fit": 1}, "method": "One abrupt interface between two stoichiometric slabs in vacuum, at 0 K, with the film strained to the substrate. Indices are on the axes of each space group's standard setting. Each crystal was relaxed beforehand in r²SCAN+rVV10 in VASP. The learned potential PET-MAD ranked its faces and endings, and with D3 chose the arrangement, and but for magnetic metals and some other magnets set the film's thinning and inner displacements and each slab's far face, which DFT holds as they are. r²SCAN+rVV10 in our DFT code (PAW, 480 eV, dipole correction) relaxed up to 6 Å on each side of the interface, and the same atoms of each slab alone, for up to three pairs of endings. The values are those of the pair with the highest work of separation less the cost of its two cuts, which is the potential's less what the bare slabs gain in DFT. Band edges are those of the unstrained bulk crystals in HSE06, plus any spin–orbit shift from r²SCAN in VASP, lined up by the atoms' potentials in each slab's middle, and followed to the interface along any field there.", "check_against_measurements": {"summary": "The barriers were compared with published measurements on 249 pairs, whatever face was measured and with a pair's two barriers related by its measured gap, and were 0.45 eV off for electrons and 0.53 for holes (root mean square), with the largest misses on wide gaps. Their differences between two substrates under one metal beat predicting none, though for electrons only narrowly without the gaps of over 5 eV, but those between two metals on one substrate didn't: they were 0.44 eV off against 0.38, though 70% of those measured at 0.2 eV or more had the right sign. The works were compared with those of 62 pairs, mostly from liquid drops on ceramics or glass and then raised by 28% (the median by which the solid metals' calculated surface energies exceed their liquids' measured surface tensions), and were 0.76 J/m² too high on average, most of all on nitrides, SiC and diamond, and their differences were worse than predicting none (1.04 against 0.54 J/m²). The dipole is unchecked. Where two metals' barriers were calculated to differ by 0.65 eV or more, the measured difference was typically a third of that, so a ranking of metals is the calculation's, and may not hold in real contacts. The 25 electron barriers that were calculated at 0.6 eV or less, with 1.5 eV or more for holes, were 0.5 eV too low on average. About a fifth of the library was added after this comparison: most of its magnets, ordered alloys and semimetals, every crystal of over 24 atoms, and those with Pr, Nd or a noble gas. Eleven electron barriers with those metals, seven of them Cr's, were then 0.77 eV off, or 0.43 without Cr on BN, which was 2.2 eV too low. Three more were stopped unfinished.", "properties": {"electron barrier": {"bar": "missed, with an error in a change of substrate of 0.63 eV, against a bar of 0.40 and 1.31 for predicting no change", "least_change_taken_as_resolved": "0.65 eV"}, "hole barrier": {"bar": "missed, with an error in a change of substrate of 0.80 eV, against a bar of 0.40 and 1.71 for predicting no change", "least_change_taken_as_resolved": "0.8 eV"}}, "failed": {"a barrier's change between two metals on one substrate": "an error of 0.44 eV, against a bar of 0.40 and 0.38 for predicting no change", "work of separation": "an error in a change of 1.04 J/m², against a bar of 0.45 and 0.54 for predicting no change"}}, "known_limit": "Against measurements of liquid metals on crystals with a gap, this method's works of separation did worse than predicting no change. They are those of ideal, clean faces, and can be many times the measured ones, above all on diamond, SiC and nitrides. Our DFT code often warns that a k-mesh, which is shifted off Γ, lacks the crystal's symmetry. For 107 bulk crystals with that warning, the HSE06 gaps were within 0.1 eV of VASP's. Its effect on the slabs is untested.", "warnings": ["Nothing tests how far the two crystals would react in time, or whether this interface could be grown. Other faces, endings or oxygen contents can give very different values."], "caution": "Some of these results are doubtful; see the notes after them.", "substrate": {"formula": "Rb2O", "space_group": "Fm-3m", "lattice_lengths_A": [6.706, 6.706, 6.706], "face": "(111)", "cells_in_the_ending": 1, "outer_planes_before_relaxing": "Rb, O at 1.0 Å, Rb at 1.9 Å", "on_the_relaxed_bare_face": "each element's outermost atom lies at a depth of 0.0 Å for Rb and 1.1 Å for O", "hse06_gap_eV": 2.75, "r2scan_rvv10_gap_without_spin_orbit_coupling_eV": 1.77, "spin_orbit_coupling_included": true, "bare_ionisation_energy_eV": 2.36, "bare_electron_affinity_eV": -0.38}, "film": {"formula": "YH2", "space_group": "Fm-3m", "lattice_lengths_A": [5.192, 5.192, 5.192], "face": "(111)", "cells_in_the_ending": 1, "outer_planes_before_relaxing": "H, Y at 0.7 Å, H at 1.5 Å, H at 3.0 Å", "on_the_relaxed_bare_face": "each element's outermost atom lies at a depth of 0.0 Å for H and 1.0 Å for Y", "note": "The lattice lengths are the unstrained crystal's, and the bare levels the strained film's.", "bare_work_function_eV": 3.0}, "fit": "7 cells of YH₂(111) on 4 of Rb₂O(111), with [3-1-2] along [10-1], in 77.9 Å² and 144 atoms; the film is strained by −2.4% and −2.4% in the plane and +0.9% along its normal", "values": {"electron_barrier_eV": 2.01, "hole_barrier_eV": 0.74, "work_of_separation_J_per_m2": 0.25, "shortest_distance_across_A": 2.87, "interface_dipole_eV": 1.38}, "standard_errors": {}, "definitions": {"electron_barrier_eV": "The substrate's conduction edge less the Fermi level.", "hole_barrier_eV": "The Fermi level less the substrate's valence edge.", "work_of_separation_J_per_m2": "The energy to part the interface into two relaxed slabs, with the film still strained.", "shortest_distance_across_A": "The shortest distance between an atom of the substrate and one of the film.", "interface_dipole_eV": "How far joining raises the film's levels against the substrate's, from where a common vacuum level puts them."}, "search": ["the learned potential PET-MAD, with D3's dispersion, relaxed 32 placings, and has a work of separation of 0.40 J/m² for this one", "Rb₂O ends, before relaxing and in one cell of its face, in Rb, O at 1.0 Å, Rb at 1.9 Å", "YH₂ ends, before relaxing and in one cell of its face, in H, Y at 0.7 Å, H at 1.5 Å, H at 3.0 Å"], "other_endings": [], "bonding": "shortest distance across 2.87 Å (H–Rb, the film's atom first); contacts within 1.17 times their covalent radii and 0.7 Å of both atoms' shortest: H–Rb 1.3 per nm² at 2.87 Å, Y–Rb 3.9 per nm² at 3.87–3.91 Å", "structure": {"cell_A": [[9.483, 0.0, 0.0], [-4.742, 8.213, 0.0], [0.0, 0.0, 44.8]], "symbols": "Rb O Rb Rb O Rb Rb O Rb Rb O Rb Rb O Rb Rb O Rb Rb O Rb Rb O Rb Rb O Rb Rb O Rb Rb O Rb Rb O Rb Rb O Rb Rb O Rb Rb O Rb Rb O Rb Rb O Rb Rb O Rb Rb O Rb Rb O Rb H Y H H Y H H Y H H Y H H Y H H Y H H Y H H Y H H Y H H Y H H Y H H Y H H Y H H Y H H Y H H Y H H Y H H Y H H Y H H Y H H Y H H Y H H Y H H Y H H Y H H Y H H Y H H Y H", "substrate_atoms": 60, "positions_from_the_learned_potential_A": [[2.38, 1.36, 6.69], [-0.01, 2.74, 7.86], [-4.74, 8.21, 8.81], [0.0, 2.74, 10.78], [0.0, 0.0, 11.76], [2.37, 1.37, 12.72], [0.0, 0.0, 14.66], [2.37, 1.37, 15.63], [0.0, 2.74, 16.6], [2.37, 1.37, 18.53], [0.0, 2.74, 19.5], [-4.74, 8.21, 20.51], [-0.01, 2.73, 22.46], [4.73, 8.2, 23.32], [2.33, 1.37, 24.54], [0.01, 5.47, 6.69], [-2.38, 6.84, 7.86], [-2.37, 4.1, 8.81], [-2.37, 6.84, 10.78], [-2.37, 4.11, 11.76], [0.0, 5.48, 12.72], [-2.37, 4.11, 14.66], [0.0, 5.48, 15.63], [-2.37, 6.84, 16.6], [0.0, 5.48, 18.53], [-2.37, 6.84, 19.5], [7.1, 4.11, 20.51], [-2.36, 6.85, 22.51], [-2.37, 4.1, 23.32], [0.03, 5.44, 24.52], [7.12, 1.36, 6.69], [4.74, 2.74, 7.86], [0.0, 8.21, 8.81], [4.74, 2.74, 10.78], [4.74, 0.0, 11.76], [7.11, 1.37, 12.72], [4.74, 0.0, 14.66], [7.11, 1.37, 15.63], [4.74, 2.74, 16.6], [7.11, 1.37, 18.53], [4.74, 2.74, 19.5], [-0.01, 8.2, 20.52], [4.74, 2.7, 22.49], [0.0, 8.2, 23.43], [7.13, 1.38, 24.54], [4.75, 5.47, 6.69], [2.36, 6.84, 7.86], [2.37, 4.1, 8.81], [2.37, 6.84, 10.78], [2.37, 4.11, 11.76], [4.74, 5.48, 12.72], [2.37, 4.11, 14.66], [4.74, 5.48, 15.63], [2.37, 6.84, 16.6], [4.74, 5.48, 18.53], [2.37, 6.84, 19.5], [2.38, 4.11, 20.52], [2.37, 6.87, 22.49], [2.39, 4.09, 23.32], [4.73, 5.44, 24.42], [-2.71, 5.0, 38.11], [-3.38, 6.95, 37.15], [4.74, 5.38, 36.43], [-3.39, 6.95, 34.96], [4.74, 5.38, 34.15], [-2.71, 4.99, 33.38], [4.74, 5.38, 31.91], [-2.72, 4.99, 31.14], [-3.39, 6.95, 30.32], [-2.72, 4.99, 28.86], [-3.38, 6.95, 28.14], [4.74, 5.38, 27.23], [3.38, 3.82, 38.11], [2.71, 5.78, 37.15], [1.36, 4.21, 36.43], [2.71, 5.78, 34.96], [1.35, 4.21, 34.15], [3.39, 3.82, 33.38], [1.35, 4.21, 31.91], [3.39, 3.82, 31.14], [2.7, 5.78, 30.33], [3.39, 3.83, 28.86], [2.7, 5.77, 28.14], [1.33, 4.21, 27.22], [6.09, 1.48, 38.11], [5.42, 3.43, 37.15], [4.07, 1.86, 36.43], [5.42, 3.43, 34.96], [4.06, 1.86, 34.15], [6.1, 1.47, 33.38], [4.06, 1.86, 31.9], [6.09, 1.47, 31.13], [5.42, 3.42, 30.33], [6.09, 1.46, 28.84], [5.42, 3.42, 28.14], [4.04, 1.9, 27.18], [-0.0, 2.65, 38.11], [-0.68, 4.6, 37.15], [7.45, 3.04, 36.43], [-0.68, 4.6, 34.96], [7.45, 3.04, 34.15], [-0.0, 2.65, 33.38], [7.44, 3.03, 31.91], [-0.0, 2.64, 31.14], [-0.68, 4.6, 30.34], [-0.0, 2.64, 28.88], [-0.69, 4.59, 28.17], [7.46, 3.01, 27.23], [2.71, 0.3, 38.11], [2.03, 2.26, 37.15], [0.68, 0.69, 36.43], [2.03, 2.26, 34.96], [0.68, 0.69, 34.15], [2.71, 0.3, 33.38], [0.68, 0.69, 31.91], [2.71, 0.29, 31.13], [2.03, 2.26, 30.34], [2.72, 0.3, 28.84], [2.03, 2.27, 28.18], [0.69, 0.72, 27.22], [0.67, 6.17, 38.11], [0.0, 8.12, 37.15], [-1.35, 6.56, 36.43], [-0.0, 8.12, 34.96], [-1.35, 6.56, 34.15], [0.68, 6.17, 33.38], [-1.36, 6.56, 31.9], [0.67, 6.17, 31.12], [-0.0, 8.12, 30.29], [0.66, 6.18, 28.84], [-0.0, 8.12, 28.07], [-1.37, 6.53, 27.18], [4.06, 7.34, 38.11], [8.13, 1.08, 37.15], [2.03, 7.73, 36.43], [8.13, 1.08, 34.96], [2.03, 7.73, 34.15], [4.06, 7.34, 33.38], [2.03, 7.73, 31.9], [4.07, 7.33, 31.14], [8.13, 1.08, 30.34], [4.07, 7.33, 28.86], [8.14, 1.07, 28.18], [2.06, 7.73, 27.17]], "relaxed_positions_A": [[2.38, 1.36, 6.69], [-0.01, 2.74, 7.86], [-4.74, 8.21, 8.81], [0.0, 2.74, 10.78], [0.0, 0.0, 11.76], [2.37, 1.37, 12.72], [0.0, 0.0, 14.66], [2.37, 1.37, 15.63], [0.0, 2.74, 16.6], [2.37, 1.37, 18.53], [0.0, 2.74, 19.5], [-4.74, 8.21, 20.47], [-0.0, 2.73, 22.43], [4.75, 8.21, 23.29], [2.36, 1.35, 24.48], [0.01, 5.47, 6.69], [-2.38, 6.84, 7.86], [-2.37, 4.1, 8.81], [-2.37, 6.84, 10.78], [-2.37, 4.11, 11.76], [0.0, 5.48, 12.72], [-2.37, 4.11, 14.66], [0.0, 5.48, 15.63], [-2.37, 6.84, 16.6], [0.0, 5.48, 18.53], [-2.37, 6.84, 19.5], [7.11, 4.1, 20.48], [-2.35, 6.84, 22.44], [-2.38, 4.09, 23.29], [0.02, 5.47, 24.47], [7.12, 1.36, 6.69], [4.74, 2.74, 7.86], [0.0, 8.21, 8.81], [4.74, 2.74, 10.78], [4.74, 0.0, 11.76], [7.11, 1.37, 12.72], [4.74, 0.0, 14.66], [7.11, 1.37, 15.63], [4.74, 2.74, 16.6], [7.11, 1.37, 18.53], [4.74, 2.74, 19.5], [-0.0, 8.21, 20.47], [4.73, 2.71, 22.43], [-0.0, 8.2, 23.31], [7.1, 1.38, 24.47], [4.75, 5.47, 6.69], [2.36, 6.84, 7.86], [2.37, 4.1, 8.81], [2.37, 6.84, 10.78], [2.37, 4.11, 11.76], [4.74, 5.48, 12.72], [2.37, 4.11, 14.66], [4.74, 5.48, 15.63], [2.37, 6.84, 16.6], [4.74, 5.48, 18.53], [2.37, 6.84, 19.5], [2.37, 4.11, 20.48], [2.36, 6.86, 22.43], [2.37, 4.11, 23.29], [4.74, 5.46, 24.36], [-2.71, 4.99, 38.1], [-3.38, 6.94, 37.14], [4.75, 5.37, 36.42], [-3.38, 6.94, 34.95], [4.75, 5.37, 34.14], [-2.7, 4.98, 33.37], [4.74, 5.39, 31.93], [-2.71, 4.99, 31.14], [-3.38, 6.95, 30.35], [-2.72, 4.99, 28.87], [-3.38, 6.95, 28.19], [4.74, 5.38, 27.24], [3.39, 3.81, 38.1], [2.72, 5.77, 37.14], [1.36, 4.2, 36.42], [2.71, 5.76, 34.95], [1.36, 4.2, 34.14], [3.39, 3.81, 33.37], [1.35, 4.22, 31.93], [3.39, 3.82, 31.14], [2.71, 5.78, 30.35], [3.39, 3.83, 28.87], [2.7, 5.77, 28.19], [1.32, 4.22, 27.22], [6.1, 1.47, 38.1], [5.43, 3.42, 37.14], [4.07, 1.85, 36.42], [5.42, 3.42, 34.95], [4.07, 1.85, 34.14], [6.1, 1.46, 33.37], [4.06, 1.87, 31.93], [6.09, 1.47, 31.14], [5.42, 3.43, 30.35], [6.09, 1.46, 28.86], [5.42, 3.42, 28.19], [4.04, 1.88, 27.18], [0.0, 2.64, 38.1], [-0.67, 4.59, 37.14], [7.46, 3.03, 36.42], [-0.67, 4.59, 34.95], [7.46, 3.03, 34.14], [0.0, 2.64, 33.37], [7.44, 3.04, 31.93], [-0.0, 2.65, 31.15], [-0.68, 4.6, 30.36], [-0.0, 2.64, 28.89], [-0.69, 4.59, 28.21], [7.46, 3.0, 27.22], [2.71, 0.29, 38.1], [2.04, 2.25, 37.14], [0.68, 0.68, 36.42], [2.04, 2.25, 34.95], [0.68, 0.68, 34.14], [2.71, 0.29, 33.37], [0.68, 0.69, 31.93], [2.71, 0.3, 31.14], [2.03, 2.26, 30.36], [2.72, 0.3, 28.86], [2.03, 2.27, 28.22], [0.7, 0.71, 27.22], [0.68, 6.16, 38.1], [0.01, 8.11, 37.14], [-1.35, 6.55, 36.42], [0.0, 8.11, 34.95], [-1.35, 6.55, 34.14], [0.68, 6.16, 33.37], [-1.36, 6.56, 31.92], [0.68, 6.17, 31.13], [-0.0, 8.12, 30.33], [0.67, 6.17, 28.85], [-0.0, 8.12, 28.16], [-1.36, 6.54, 27.18], [4.07, 7.33, 38.1], [8.14, 1.07, 37.14], [2.04, 7.72, 36.42], [8.13, 1.07, 34.95], [2.04, 7.72, 34.14], [4.07, 7.33, 33.37], [2.03, 7.73, 31.92], [4.07, 7.34, 31.14], [8.13, 1.08, 30.36], [4.07, 7.32, 28.87], [8.14, 1.07, 28.21], [2.05, 7.74, 27.18]], "largest_force_eV_per_A": 0.03}, "notes_on_the_results": {"warnings": ["Alone, the slab of Rb₂O has states deep in its gap, as a face that isn't fully reconstructed does. Its bare levels, the dipole and the work may therefore be far from a real surface's, and so may the line-up where the crystals hardly bond."]}, "run_times": ["structure search with the learned potential PET-MAD and D3 (144 atoms): 197 s on 16 vCPUs (AMD EPYC).", "r²SCAN+rVV10 potentials and edges of a bulk crystal in our DFT code (3 atoms): 9 s on 16 vCPUs (Intel Xeon).", "HSE06 band edges of a bulk crystal in our DFT code (3 atoms): 5 s on 16 vCPUs (AMD EPYC).", "r²SCAN+rVV10 relaxation of a slab in our DFT code, 3 runs (60 to 144 atoms): 51 to 410 s each on 16 vCPUs (Intel Xeon).", "r²SCAN+rVV10 single point of a slab in our DFT code, 3 runs (60 to 144 atoms): 32 to 259 s each on 16 vCPUs (AMD EPYC, Intel Xeon)."]}